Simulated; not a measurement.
{"title": "Ordered monolayers of R–PO(OH)₂ (R = undec-10-enyl) on bare TiN(100)", "method": "Plane-wave PAW DFT in VASP 6.6.1, at 0 K with no vibrations. rev-vdW-DF2 relaxed the structures, and r²SCAN+rVV10, optB88-vdW and BEEF-vdW are single points on those. The three vdW-DFs use VASP's recommended PAW datasets at 500 eV, and r²SCAN+rVV10 harder ones at 600 eV. The single points have real-space projectors, a dipole correction and on a metal a finer mesh of k-points than the relaxations. Smearing is Gaussian, of 0.15 eV on a metal and otherwise 0.03, and energies are extrapolated to none. At each density, rigid molecules with extended chains were packed from random starts, the learned potential PET-MAD-S with D3 relaxed and varied the best of those, and DFT relaxed the lowest few. The free molecule is the lowest of up to four conformers, with its chain extended. A second search on the potential began from the lowest arrangements of the heads and their protons that it had found with ethyl tails.", "known_errors": "This kind of calculation missed our marks against measured monolayers, each of which was compared at its measured density, or else at the one with the lowest energy per molecule. For 33 layers the change of work function was off by 0.5 to 0.6 eV (69 to 87%, by the functional), mostly too negative, which is about as poor as guessing one value. Only 8 of those were measured from a clean face, and there rev-vdW-DF2 was off by 0.4 eV (56%). The tilts of 22 were off by 23° (109%), mostly too large. The thicknesses of 13 were off by 18%, and the densities of 18 by 19%, both mostly too small. The energies are unchecked. A second, harder search of 55 random layers found a packing over 0.1 eV lower for 3 of them, by up to 0.3 eV (16%). It moved their changes of work function, which depend strongly on the packing, by about 0.14 eV (12%) on average, and by up to 1.6 eV. Finer k-points moved 16 layers' energies by at most 0.02 eV (0.3% on average). The layer is a perfect crystal with at most three molecules in its cell, on a flat face. So small a cell can space the heads unevenly, which overstates a layer's crowding. A real layer has disordered chains, domains and pinholes, and may rebuild the face, as thiolates do on Cu, Ag and Au by binding adatoms. The search started from the stated form of the head, with acidic protons free to move, so another form may be lower. No barrier to forming the layer, or to its falling apart, was calculated. The energies leave out the entropy that a gas loses on binding, and any solvent, so they don't by themselves say which density forms. ", "face": {"name": "bare TiN(100)", "made": "The slab was cut from the bulk crystal, with 4 atomic layers. The lowest 2 are held at the bulk's places. It keeps the lattice constants of r²SCAN+rVV10, and was relaxed again in each layer's own cell."}, "molecule": {"formula": "C₁₁H₂₃O₃P", "smiles": "OP(=O)(O)CCCCCCCCCC=C", "R": "undec-10-enyl"}, "equation": "R–PO(OH)₂ → RPO₃H* + ½ H₂", "notation": "* marks what is on the face, and a negative energy is downhill from the clean face and the gas. A tilt is from the face's normal, and the thickness runs from the clean face's highest atom to each molecule's highest, both other than H, and is averaged over the cell's molecules. The change of work function is that of the vacuum level over the face, against that under the slab.", "layers": [{"molecules_per_nm²": 4.48, "area_per_molecule_Å²": 22.3, "molecules_in_the_cell": 2, "k_points": "4×10", "energy_of_the_equation_per_molecule_eV": {"rev-vdW-DF2": -3.79, "r²SCAN+rVV10": -4.19, "optB88-vdW": -4.38, "BEEF-vdW": -3.04}, "energy_per_area_in_rev-vdW-DF2_eV_per_nm²": -17.0, "change_of_work_function_eV": {"rev-vdW-DF2": 0.7, "r²SCAN+rVV10": 0.86, "optB88-vdW": 0.74, "BEEF-vdW": 0.83}, "work_function_of_the_clean_slab_eV": {"rev-vdW-DF2": 3.19, "r²SCAN+rVV10": 2.78, "optB88-vdW": 3.19, "BEEF-vdW": 3.14}, "tilt_of_each_tail_degrees": [42, 43], "thickness_Å": 13.5, "gauche_bonds_within_the_cell's_tails": 0, "each_molecule's_bonds_to_the_face_Å": ["O–Ti 2.01, O–Ti 2.03", "O–Ti 2.08, O–Ti 2.15"], "packings_relaxed_with_the_potential": 236, "DFT's_other_packings_above_it_eV_per_molecule": [0.01, 0.03, 0.13]}, {"molecules_per_nm²": 3.74, "area_per_molecule_Å²": 26.8, "molecules_in_the_cell": 1, "k_points": "7×10", "energy_of_the_equation_per_molecule_eV": {"rev-vdW-DF2": -3.87, "r²SCAN+rVV10": -4.24, "optB88-vdW": -4.44, "BEEF-vdW": -3.27}, "energy_per_area_in_rev-vdW-DF2_eV_per_nm²": -14.5, "change_of_work_function_eV": {"rev-vdW-DF2": 0.67, "r²SCAN+rVV10": 0.82, "optB88-vdW": 0.72, "BEEF-vdW": 0.79}, "work_function_of_the_clean_slab_eV": {"rev-vdW-DF2": 3.2, "r²SCAN+rVV10": 2.8, "optB88-vdW": 3.2, "BEEF-vdW": 3.15}, "tilt_of_each_tail_degrees": [50], "thickness_Å": 12.0, "gauche_bonds_within_the_cell's_tails": 0, "each_molecule's_bonds_to_the_face_Å": ["O–Ti 2.07, O–Ti 2.08"], "packings_relaxed_with_the_potential": 240, "DFT's_other_packings_above_it_eV_per_molecule": [0.04, 0.08]}, {"molecules_per_nm²": 3.2, "area_per_molecule_Å²": 31.2, "molecules_in_the_cell": 2, "k_points": "5×6", "energy_of_the_equation_per_molecule_eV": {"rev-vdW-DF2": -3.77, "r²SCAN+rVV10": -4.13, "optB88-vdW": -4.31, "BEEF-vdW": -3.25}, "energy_per_area_in_rev-vdW-DF2_eV_per_nm²": -12.1, "change_of_work_function_eV": {"rev-vdW-DF2": 0.56, "r²SCAN+rVV10": 0.7, "optB88-vdW": 0.6, "BEEF-vdW": 0.68}, "work_function_of_the_clean_slab_eV": {"rev-vdW-DF2": 3.18, "r²SCAN+rVV10": 2.79, "optB88-vdW": 3.19, "BEEF-vdW": 3.14}, "tilt_of_each_tail_degrees": [53, 57], "thickness_Å": 11.5, "gauche_bonds_within_the_cell's_tails": 0, "each_molecule's_bonds_to_the_face_Å": ["O–Ti 2.03, O–Ti 2.13", "O–Ti 2.06, O–Ti 2.12"], "packings_relaxed_with_the_potential": 240, "DFT's_other_packings_above_it_eV_per_molecule": [0.15, 0.15, 0.27]}], "between_the_densities": {"molecules_per_nm²_with_the_lowest_energy_per_molecule": {"rev-vdW-DF2": 3.74, "r²SCAN+rVV10": 3.74, "optB88-vdW": 3.74, "BEEF-vdW": 3.74}, "one_density_is_within_0.05_eV_of_the_lowest_in_every_method": true, "energy_of_each_added_molecule_eV": {"from 3.20 to 3.74 per nm²": {"rev-vdW-DF2": -4.5, "r²SCAN+rVV10": -4.9, "optB88-vdW": -5.2, "BEEF-vdW": -3.4}, "from 3.74 to 4.48 per nm²": {"rev-vdW-DF2": -3.4, "r²SCAN+rVV10": -3.9, "optB88-vdW": -4.1, "BEEF-vdW": -1.9}}, "note": "An added molecule's energy is a small difference between two layers, which magnifies their errors several times."}, "structure_of_one_layer": {"molecules_per_nm²": 4.48, "cell_Å": [[-0.0, 10.77, 0.0], [-4.142, -0.828, 0.0], [0.0, 0.0, 42.0]], "atoms_Å": ["Ti -0.41 2.07 1.00 held", "N -2.49 1.66 1.00 held", "Ti -2.49 1.66 3.11 held", "N -0.41 2.07 3.11 held", "Ti -0.42 2.07 5.24", "N -2.49 1.65 5.26", "Ti -2.48 1.66 7.38", "N -2.88 3.75 7.29", "Ti -2.90 3.73 1.00 held", "N -0.83 4.14 1.00 held", "Ti -0.83 4.14 3.11 held", "N -2.90 3.73 3.11 held", "Ti -2.89 3.71 5.22", "N -0.82 4.14 5.26", "Ti -0.83 4.16 7.38", "N -1.24 6.21 7.34", "Ti -3.73 7.87 1.00 held", "N -1.66 8.28 1.00 held", "Ti -1.66 8.28 3.11 held", "N -3.73 7.87 3.11 held", "Ti -3.73 7.89 5.23", "N -1.66 8.29 5.25", "Ti -1.66 8.27 7.34", "N -2.09 -0.41 7.32", "Ti -2.07 -0.41 1.00 held", "N 0.00 0.00 1.00 held", "Ti 0.00 0.00 3.11 held", "N -2.07 -0.41 3.11 held", "Ti -2.08 -0.41 5.24", "N -0.00 0.00 5.27", "Ti -0.01 -0.01 7.39", "N -0.42 2.06 7.32", "Ti -1.24 6.21 1.00 held", "N -3.31 5.80 1.00 held", "Ti -3.31 5.80 3.11 held", "N -1.24 6.21 3.11 held", "Ti -1.24 6.21 5.23", "N -3.31 5.80 5.23", "Ti -3.31 5.80 7.22", "N -3.72 7.85 7.33", "O -4.41 1.31 11.03", "P -3.71 2.49 10.22", "O -4.73 3.29 9.40", "O -2.60 1.83 9.38", "C -3.03 3.57 11.48", "C -4.04 4.28 12.38", "C -3.34 5.24 13.35", "C -4.28 5.95 14.31", "C -3.58 6.91 15.26", "C -4.52 7.61 16.23", "C -3.84 8.64 17.13", "C -4.81 9.37 18.06", "C -4.14 10.50 18.86", "C -5.09 11.23 19.77", "C -4.90 11.41 21.08", "H -0.44 1.35 10.43", "H -2.43 4.31 10.91", "H -2.31 2.97 12.07", "H -4.75 4.85 11.76", "H -4.63 3.54 12.95", "H -2.58 4.68 13.93", "H -2.78 5.99 12.76", "H -5.04 6.51 13.72", "H -4.85 5.20 14.89", "H -2.81 6.35 15.84", "H -3.02 7.66 14.68", "H -5.04 6.86 16.86", "H -5.32 8.12 15.65", "H -3.05 8.15 17.73", "H -3.31 9.38 16.50", "H -5.27 8.65 18.75", "H -5.63 9.80 17.46", "H -3.71 11.22 18.13", "H -3.29 10.11 19.44", "H -6.00 11.63 19.30", "H -4.01 11.03 21.58", "H -5.63 11.94 21.69", "O 3.95 11.39 9.52", "P 3.48 10.12 10.27", "O 4.70 9.23 10.73", "O 2.55 9.21 9.42", "C 2.54 10.57 11.74", "C 3.26 11.30 12.87", "C 2.26 12.02 13.78", "C 2.89 13.03 14.72", "C 1.87 13.75 15.60", "C 2.48 14.82 16.51", "C 1.49 15.46 17.48", "C 2.14 16.45 18.44", "C 1.18 16.98 19.52", "C 1.82 17.92 20.49", "C 1.38 19.14 20.78", "H 1.40 8.63 10.19", "H 2.06 9.65 12.11", "H 1.73 11.20 11.33", "H 3.88 10.59 13.45", "H 3.95 12.06 12.46", "H 1.52 12.54 13.14", "H 1.68 11.27 14.36", "H 3.64 12.54 15.37", "H 3.44 13.78 14.12", "H 1.09 14.22 14.96", "H 1.34 13.01 16.23", "H 2.95 15.60 15.89", "H 3.31 14.37 17.09", "H 0.68 15.95 16.92", "H 1.00 14.66 18.07", "H 2.56 17.30 17.87", "H 3.00 15.96 18.94", "H 0.78 16.10 20.07", "H 0.31 17.47 19.05", "H 2.73 17.55 20.98", "H 0.47 19.54 20.32", "H 1.89 19.79 21.49"]}, "run_times": ["rev-vdW-DF2 relaxation of a molecule in VASP, with the learned potential PET-MAD-S choosing the steps, 3 runs (38 atoms): 414 to 546 s each on 32 vCPUs (AMD EPYC, Intel Xeon).", "single points of a molecule in VASP, in rev-vdW-DF2, optB88-vdW, BEEF-vdW (38 atoms): 464 s on 32 vCPUs (AMD EPYC).", "single points of a molecule in VASP, in r²SCAN+rVV10 (38 atoms): 563 s on 32 vCPUs (AMD EPYC).", "rev-vdW-DF2 relaxation of a molecule in VASP, with the learned potential PET-MAD-S choosing the steps (2 atoms): 160 s on 8 vCPUs (AMD EPYC).", "single points of a molecule in VASP, in rev-vdW-DF2, optB88-vdW, BEEF-vdW (2 atoms): 206 s on 8 vCPUs (AMD EPYC).", "single points of a molecule in VASP, in r²SCAN+rVV10 (2 atoms): 183 s on 8 vCPUs (AMD EPYC).", "search over packings with the learned potential PET-MAD-S and D3, 12 runs (64 to 130 atoms): 311 to 1,212 s each on 32 vCPUs (AMD EPYC, Intel Xeon).", "rev-vdW-DF2 relaxation in VASP, with the learned potential PET-MAD-S choosing the steps, 13 runs (56 to 130 atoms): 1,329 to 6,426 s each on 32 vCPUs (AMD EPYC, Intel Xeon).", "rev-vdW-DF2 relaxation in VASP, with the learned potential PET-MAD-S choosing the steps, 4 runs (24 to 40 atoms): 1,308 to 2,292 s each on 16 vCPUs (AMD EPYC, Intel Xeon).", "single points in VASP, in rev-vdW-DF2, optB88-vdW, BEEF-vdW, 4 runs (56 to 130 atoms): 2,599 to 6,509 s each on 32 vCPUs (AMD EPYC, Intel Xeon).", "single points in VASP, in r²SCAN+rVV10, 6 runs (24 to 130 atoms): 3,061 to 16,004 s each on 32 vCPUs (AMD EPYC, Intel Xeon).", "single points in VASP, in rev-vdW-DF2, with spin, 3 runs (61 to 130 atoms): 893 to 2,586 s each on 32 vCPUs (AMD EPYC, Intel Xeon).", "single points in VASP, in rev-vdW-DF2, optB88-vdW, BEEF-vdW, 2 runs (24 to 40 atoms): 1,987 to 7,409 s each on 16 vCPUs (AMD EPYC).", "search over packings with the learned potential PET-MAD-S and D3, 6 runs (36 to 61 atoms): 160 to 432 s each on 16 vCPUs (AMD EPYC, Intel Xeon)."]}